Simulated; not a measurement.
{"material": "Pm-3m PrMg(110) on Fm-3m Mg₂Ge(111)", "family": "metals on semiconductors and insulators", "design": {"substrate": "Mg2Ge", "film": "PrMg", "fit": 1}, "method": "One abrupt interface between two stoichiometric slabs in vacuum, at 0 K, with the film strained to the substrate. Indices are on the axes of each space group's standard setting. Each crystal was relaxed beforehand in r²SCAN+rVV10 in VASP. The learned potential PET-MAD ranked its faces and endings, and with D3 chose the arrangement, and but for magnetic metals and some other magnets set the film's thinning and inner displacements and each slab's far face, which DFT holds as they are. r²SCAN+rVV10 in our DFT code (PAW, 480 eV, dipole correction) relaxed up to 6 Å on each side of the interface, and the same atoms of each slab alone, for up to three pairs of endings. The values are those of the pair with the highest work of separation less the cost of its two cuts, which is the potential's less what the bare slabs gain in DFT. Band edges are those of the unstrained bulk crystals in HSE06, plus any spin–orbit shift from r²SCAN in VASP, lined up by the atoms' potentials in each slab's middle, and followed to the interface along any field there.", "check_against_measurements": {"summary": "The barriers were compared with published measurements on 249 pairs, whatever face was measured and with a pair's two barriers related by its measured gap, and were 0.45 eV off for electrons and 0.53 for holes (root mean square), with the largest misses on wide gaps. Their differences between two substrates under one metal beat predicting none, though for electrons only narrowly without the gaps of over 5 eV, but those between two metals on one substrate didn't: they were 0.44 eV off against 0.38, though 70% of those measured at 0.2 eV or more had the right sign. The works were compared with those of 62 pairs, mostly from liquid drops on ceramics or glass and then raised by 28% (the median by which the solid metals' calculated surface energies exceed their liquids' measured surface tensions), and were 0.76 J/m² too high on average, most of all on nitrides, SiC and diamond, and their differences were worse than predicting none (1.04 against 0.54 J/m²). The dipole is unchecked. Where two metals' barriers were calculated to differ by 0.65 eV or more, the measured difference was typically a third of that, so a ranking of metals is the calculation's, and may not hold in real contacts. The 25 electron barriers that were calculated at 0.6 eV or less, with 1.5 eV or more for holes, were 0.5 eV too low on average. About a fifth of the library was added after this comparison: most of its magnets, ordered alloys and semimetals, every crystal of over 24 atoms, and those with Pr, Nd or a noble gas. Eleven electron barriers with those metals, seven of them Cr's, were then 0.77 eV off, or 0.43 without Cr on BN, which was 2.2 eV too low. Three more were stopped unfinished.", "properties": {"electron barrier": {"bar": "missed, with an error in a change of substrate of 0.63 eV, against a bar of 0.40 and 1.31 for predicting no change", "least_change_taken_as_resolved": "0.65 eV"}, "hole barrier": {"bar": "missed, with an error in a change of substrate of 0.80 eV, against a bar of 0.40 and 1.71 for predicting no change", "least_change_taken_as_resolved": "0.8 eV"}}, "failed": {"a barrier's change between two metals on one substrate": "an error of 0.44 eV, against a bar of 0.40 and 0.38 for predicting no change", "work of separation": "an error in a change of 1.04 J/m², against a bar of 0.45 and 0.54 for predicting no change"}}, "known_limit": "Against measurements of liquid metals on crystals with a gap, this method's works of separation did worse than predicting no change. They are those of ideal, clean faces, and can be many times the measured ones, above all on diamond, SiC and nitrides. Our DFT code often warns that a k-mesh, which is shifted off Γ, lacks the crystal's symmetry. For 107 bulk crystals with that warning, the HSE06 gaps were within 0.1 eV of VASP's. Its effect on the slabs is untested.", "warnings": ["The 4f electrons of Pr are held in the core, as for a trivalent atom, by pslibrary's PAW files with an added f projector that was set by agreement with VASP.", "Nothing tests how far the two crystals would react in time, or whether this interface could be grown. Other faces, endings or oxygen contents can give very different values."], "substrate": {"formula": "Mg2Ge", "space_group": "Fm-3m", "lattice_lengths_A": [6.343, 6.343, 6.343], "face": "(111)", "cells_in_the_ending": 1, "outer_planes_before_relaxing": "Mg, Ge at 0.9 Å, Mg at 1.8 Å", "on_the_relaxed_bare_face": "each element's outermost atom lies at a depth of 0.0 Å for Mg and 0.7 Å for Ge", "hse06_gap_eV": 0.42, "r2scan_rvv10_gap_without_spin_orbit_coupling_eV": 0.39, "spin_orbit_coupling_included": true, "bare_ionisation_energy_eV": 3.28, "bare_electron_affinity_eV": 2.86}, "film": {"formula": "PrMg", "space_group": "Pm-3m", "lattice_lengths_A": [3.909, 3.909, 3.909], "face": "(110)", "cells_in_the_ending": 1, "outer_planes_before_relaxing": "PrMg, PrMg at 2.8 Å", "on_the_relaxed_bare_face": "each element's outermost atom lies at a depth of 0.0 Å for Mg and 0.3 Å for Pr", "note": "The lattice lengths are the unstrained crystal's, and the bare levels the strained film's.", "bare_work_function_eV": 3.49}, "fit": "4 cells of PrMg(110) on 5 of Mg₂Ge(111), with [001] along [1-21], in 87.1 Å² and 145 atoms; the film is strained by +1.4% and −0.7% in the plane and +0.3% along its normal", "values": {"electron_barrier_eV": 0.09, "hole_barrier_eV": 0.34, "work_of_separation_J_per_m2": 1.27, "shortest_distance_across_A": 2.9, "interface_dipole_eV": 0.55}, "standard_errors": {}, "definitions": {"electron_barrier_eV": "The substrate's conduction edge less the Fermi level.", "hole_barrier_eV": "The Fermi level less the substrate's valence edge.", "work_of_separation_J_per_m2": "The energy to part the interface into two relaxed slabs, with the film still strained.", "shortest_distance_across_A": "The shortest distance between an atom of the substrate and one of the film.", "interface_dipole_eV": "How far joining raises the film's levels against the substrate's, from where a common vacuum level puts them."}, "search": ["the learned potential PET-MAD, with D3's dispersion, relaxed 32 placings, and has a work of separation of 1.34 J/m² for this one", "Mg₂Ge ends, before relaxing and in one cell of its face, in Mg, Ge at 0.9 Å, Mg at 1.8 Å", "PrMg ends, before relaxing and in one cell of its face, in PrMg, PrMg at 2.8 Å", "the potential has no spin, and was given La in place of Pr"], "other_endings": [], "bonding": "shortest distance across 2.90 Å (Mg–Mg, the film's atom first); contacts within 1.17 times their covalent radii and 0.7 Å of both atoms' shortest: Mg–Mg 4.6 per nm² at 2.90–3.02 Å, Pr–Mg 10.3 per nm² at 3.11–3.67 Å, Pr–Ge 5.7 per nm² at 3.21–3.52 Å", "structure": {"cell_A": [[0.0, 7.768, 0.0], [-11.212, -3.884, 0.0], [0.0, 0.0, 50.4]], "symbols": "Mg Ge Mg Mg Ge Mg Mg Ge Mg Mg Ge Mg Mg Ge Mg Mg Ge Mg Mg Ge Mg Mg Ge Mg Mg Ge Mg Mg Ge Mg Mg Ge Mg Mg Ge Mg Mg Ge Mg Mg Ge Mg Mg Ge Mg Mg Ge Mg Mg Ge Mg Mg Ge Mg Mg Ge Mg Mg Ge Mg Mg Ge Mg Mg Ge Mg Mg Ge Mg Mg Ge Mg Mg Ge Mg Mg Ge Mg Mg Ge Mg Mg Ge Mg Mg Ge Mg Mg Ge Mg Mg Ge Mg Mg Ge Mg Mg Ge Mg Mg Ge Mg Mg Ge Mg Pr Mg Pr Mg Pr Mg Pr Mg Pr Mg Pr Mg Pr Mg Pr Mg Pr Mg Pr Mg Pr Mg Pr Mg Pr Mg Pr Mg Pr Mg Pr Mg Pr Mg Pr Mg Pr Mg Pr Mg", "substrate_atoms": 105, "positions_from_the_learned_potential_A": [[-8.97, 2.59, 6.59], [-8.97, -0.0, 7.29], [-6.73, 1.3, 8.29], [-8.97, -0.0, 10.09], [-6.73, 1.29, 11.03], [-8.97, 2.59, 11.93], [-6.73, 1.29, 13.76], [-8.97, 2.59, 14.68], [-8.97, 0.0, 15.59], [-8.97, 2.59, 17.42], [-8.97, 0.0, 18.34], [-6.73, 1.29, 19.26], [-8.97, 0.0, 21.09], [-6.73, 1.29, 22.0], [-8.97, 2.59, 22.92], [-6.73, 1.29, 24.75], [-8.97, 2.59, 25.66], [-8.97, 0.01, 26.6], [-8.98, 2.57, 28.36], [-8.97, 0.1, 29.43], [-6.55, 1.18, 30.31], [-4.49, 2.59, 6.59], [-4.49, -0.0, 7.29], [-2.24, 1.3, 8.29], [-4.48, -0.0, 10.09], [-2.24, 1.29, 11.03], [-4.48, 2.59, 11.93], [-2.24, 1.29, 13.76], [-4.48, 2.59, 14.68], [-4.48, 0.0, 15.59], [-4.48, 2.59, 17.42], [-4.48, 0.0, 18.34], [-2.24, 1.29, 19.26], [-4.48, 0.0, 21.09], [-2.24, 1.29, 22.0], [-4.48, 2.59, 22.92], [-2.24, 1.29, 24.75], [-4.5, 2.58, 25.65], [-4.46, -0.02, 26.57], [-4.54, 2.53, 28.36], [-4.42, -0.05, 29.32], [-2.17, 1.26, 29.98], [-6.73, -1.29, 6.59], [-6.73, 3.88, 7.29], [-4.48, 5.18, 8.29], [-6.73, 3.88, 10.09], [-4.48, 5.18, 11.03], [-6.73, -1.29, 11.93], [-4.48, 5.18, 13.76], [-6.73, -1.29, 14.68], [-6.73, 3.88, 15.59], [-6.73, -1.29, 17.42], [-6.73, 3.88, 18.34], [-4.48, 5.18, 19.26], [-6.73, 3.88, 21.09], [-4.48, 5.18, 22.0], [-6.73, -1.29, 22.92], [-4.48, 5.18, 24.75], [-6.73, -1.29, 25.67], [-6.75, 3.89, 26.6], [-6.74, -1.26, 28.38], [-6.79, 3.82, 29.41], [-4.57, 5.15, 29.98], [-0.0, 2.59, 6.59], [-0.0, -0.0, 7.29], [-8.97, -2.59, 8.29], [-11.21, 3.88, 10.09], [-8.97, -2.59, 11.03], [-0.0, 2.59, 11.93], [-8.97, -2.59, 13.76], [-11.21, -1.29, 14.68], [0.0, 0.0, 15.59], [-11.21, -1.29, 17.42], [0.0, 0.0, 18.34], [-8.97, -2.59, 19.26], [0.0, 0.0, 21.09], [-8.97, -2.59, 22.0], [-11.21, -1.29, 22.92], [-8.97, -2.59, 24.75], [-11.21, -1.29, 25.67], [-11.2, -3.87, 26.6], [-11.21, -1.26, 28.38], [-11.16, 3.81, 29.42], [-8.97, -2.5, 30.02], [-2.24, 6.47, 6.59], [-2.24, 3.88, 7.29], [-11.21, 1.3, 8.29], [-2.24, 3.88, 10.09], [-11.21, 1.29, 11.03], [-2.24, 6.47, 11.93], [-0.0, 5.18, 13.76], [-2.24, 6.47, 14.68], [-2.24, 3.88, 15.59], [-2.24, 6.47, 17.42], [-2.24, 3.88, 18.34], [-0.0, 5.18, 19.26], [-2.24, 3.88, 21.09], [0.0, 5.18, 22.0], [-2.24, 6.47, 22.92], [0.0, 5.18, 24.75], [-2.23, 6.47, 25.65], [-2.27, 3.86, 26.57], [-2.19, 6.41, 28.36], [-2.31, 3.83, 29.32], [-0.19, 5.06, 30.33], [-3.3, -0.6, 43.81], [-0.5, 5.23, 43.8], [-0.49, 7.18, 41.06], [-3.3, 5.23, 41.08], [-3.3, -0.59, 38.25], [-0.5, 5.23, 38.25], [-0.65, 7.32, 35.59], [-3.21, 5.22, 35.33], [-3.55, -0.58, 32.45], [-0.55, 5.39, 33.18], [-8.9, 3.29, 43.81], [-6.1, 1.35, 43.8], [-6.1, 3.29, 41.06], [-8.9, 1.35, 41.08], [-8.91, 3.29, 38.25], [-6.1, 1.35, 38.25], [-6.1, 3.41, 35.59], [-8.99, 1.5, 35.3], [-8.97, 2.79, 31.98], [-6.15, 1.5, 33.15], [-3.3, 3.29, 43.81], [-0.5, 1.35, 43.8], [-0.49, 3.29, 41.06], [-3.3, 1.35, 41.08], [-3.3, 3.29, 38.25], [-0.5, 1.35, 38.25], [-0.53, 3.12, 35.49], [-3.53, 1.35, 35.33], [-3.16, 3.32, 32.44], [-0.37, 1.03, 32.45], [-8.9, -0.6, 43.81], [-6.1, 5.23, 43.8], [-6.1, -0.59, 41.06], [-8.9, -2.54, 41.08], [-8.91, -0.59, 38.25], [-6.1, 5.23, 38.25], [-6.2, -0.76, 35.49], [-8.98, -2.79, 35.03], [-8.97, -0.38, 32.54], [-6.35, 4.9, 32.46]], "relaxed_positions_A": [[-8.97, 2.59, 6.59], [-8.97, -0.0, 7.29], [-6.73, 1.3, 8.29], [-8.97, -0.0, 10.09], [-6.73, 1.29, 11.03], [-8.97, 2.59, 11.93], [-6.73, 1.29, 13.76], [-8.97, 2.59, 14.68], [-8.97, 0.0, 15.59], [-8.97, 2.59, 17.42], [-8.97, 0.0, 18.34], [-6.73, 1.29, 19.26], [-8.97, 0.0, 21.09], [-6.73, 1.29, 22.0], [-8.97, 2.59, 22.92], [-6.73, 1.29, 24.75], [-8.97, 2.58, 25.66], [-8.97, 0.0, 26.61], [-8.97, 2.57, 28.4], [-8.97, 0.05, 29.41], [-6.62, 1.17, 30.29], [-4.49, 2.59, 6.59], [-4.49, -0.0, 7.29], [-2.24, 1.3, 8.29], [-4.48, -0.0, 10.09], [-2.24, 1.29, 11.03], [-4.48, 2.59, 11.93], [-2.24, 1.29, 13.76], [-4.48, 2.59, 14.68], [-4.48, 0.0, 15.59], [-4.48, 2.59, 17.42], [-4.48, 0.0, 18.34], [-2.24, 1.29, 19.26], [-4.48, 0.0, 21.09], [-2.24, 1.29, 22.0], [-4.48, 2.59, 22.92], [-2.24, 1.29, 24.75], [-4.5, 2.59, 25.66], [-4.45, -0.01, 26.6], [-4.52, 2.54, 28.41], [-4.42, -0.04, 29.36], [-2.2, 1.28, 30.1], [-6.73, -1.29, 6.59], [-6.73, 3.88, 7.29], [-4.48, 5.18, 8.29], [-6.73, 3.88, 10.09], [-4.48, 5.18, 11.03], [-6.73, -1.29, 11.93], [-4.48, 5.18, 13.76], [-6.73, -1.29, 14.68], [-6.73, 3.88, 15.59], [-6.73, -1.29, 17.42], [-6.73, 3.88, 18.34], [-4.48, 5.18, 19.26], [-6.73, 3.88, 21.09], [-4.48, 5.18, 22.0], [-6.73, -1.29, 22.92], [-4.48, 5.18, 24.75], [-6.73, -1.3, 25.67], [-6.75, 3.88, 26.62], [-6.7, -1.29, 28.39], [-6.78, 3.83, 29.47], [-4.52, 5.17, 30.1], [-0.0, 2.59, 6.59], [-0.0, -0.0, 7.29], [-8.97, -2.59, 8.29], [-11.21, 3.88, 10.09], [-8.97, -2.59, 11.03], [0.0, 2.59, 11.93], [-8.97, -2.59, 13.76], [-11.21, -1.29, 14.68], [0.0, 0.0, 15.59], [-11.21, -1.29, 17.42], [0.0, 0.0, 18.34], [-8.97, -2.59, 19.26], [0.0, 0.0, 21.09], [-8.97, -2.59, 22.0], [-11.21, -1.29, 22.92], [-8.97, -2.59, 24.75], [-11.21, -1.3, 25.67], [-11.19, -3.89, 26.62], [-11.23, -1.29, 28.39], [-11.16, 3.83, 29.47], [-8.97, -2.49, 30.05], [-2.24, 6.47, 6.59], [-2.24, 3.88, 7.29], [-11.21, 1.3, 8.29], [-2.24, 3.88, 10.09], [-11.21, 1.29, 11.03], [-2.24, 6.47, 11.93], [0.0, 5.18, 13.76], [-2.24, 6.47, 14.68], [-2.24, 3.88, 15.59], [-2.24, 6.47, 17.42], [-2.24, 3.88, 18.34], [0.0, 5.18, 19.26], [-2.24, 3.88, 21.09], [0.0, 5.18, 22.0], [-2.24, 6.47, 22.92], [0.0, 5.18, 24.75], [-2.22, 6.47, 25.67], [-2.27, 3.87, 26.6], [-2.2, 6.43, 28.41], [-2.3, 3.84, 29.36], [-0.11, 5.05, 30.29], [-3.36, -0.55, 43.78], [-0.56, 5.28, 43.77], [-0.56, 7.22, 41.03], [-3.36, 5.28, 41.06], [-3.37, -0.54, 38.22], [-0.56, 5.28, 38.22], [-0.62, 7.31, 35.59], [-3.26, 5.28, 35.39], [-3.63, -0.52, 32.57], [-0.55, 5.46, 33.12], [-8.97, 3.34, 43.78], [-6.17, 1.4, 43.77], [-6.17, 3.34, 41.03], [-8.97, 1.4, 41.06], [-8.97, 3.34, 38.22], [-6.17, 1.4, 38.22], [-6.1, 3.44, 35.58], [-8.97, 1.59, 35.3], [-8.97, 2.89, 32.05], [-6.18, 1.56, 33.13], [-3.36, 3.34, 43.78], [-0.56, 1.4, 43.77], [-0.56, 3.34, 41.03], [-3.36, 1.4, 41.06], [-3.37, 3.34, 38.22], [-0.56, 1.4, 38.22], [-0.51, 3.25, 35.51], [-3.48, 1.4, 35.38], [-3.1, 3.38, 32.56], [-0.41, 1.06, 32.53], [-8.97, -0.55, 43.78], [-6.17, 5.28, 43.77], [-6.17, -0.54, 41.03], [-8.97, -2.49, 41.06], [-8.97, -0.54, 38.22], [-6.17, 5.28, 38.22], [-6.25, -0.64, 35.51], [-8.98, -2.76, 35.1], [-8.97, -0.4, 32.59], [-6.32, 4.95, 32.51]], "largest_force_eV_per_A": 0.045}, "run_times": ["structure search with the learned potential PET-MAD and D3 (145 atoms): 166 s on 16 vCPUs (AMD EPYC).", "r²SCAN+rVV10 potentials and edges of a bulk crystal in our DFT code (3 atoms): 4 s on 16 vCPUs (AMD EPYC).", "HSE06 band edges of a bulk crystal in our DFT code (3 atoms): 9 s on 16 vCPUs (AMD EPYC).", "r²SCAN+rVV10 relaxation of a slab in our DFT code, 3 runs (40 to 145 atoms): 39 to 929 s each on 16 vCPUs (AMD EPYC).", "r²SCAN+rVV10 single point of a slab in our DFT code, 3 runs (40 to 145 atoms): 22 to 611 s each on 16 vCPUs (AMD EPYC, Intel Xeon)."]}